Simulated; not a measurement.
{"property": "segregation of a dopant, solute or vacancy to a planar fault", "host": "GaP", "host_structure": "zinc-blende", "fault": "intrinsic stacking fault on (1 1 1)", "guest": "Si on a site of P, at a charge of −1", "series": ["Guests on sites of P at the intrinsic stacking fault on (1 1 1) in zinc-blende GaP"], "definition": "A segregation energy is that of the cell with the guest at a site, less that with it at the reference, 12.2 Å from the fault's middle. A negative one means that the fault binds the guest. The cell has a uniform background of opposite charge, and no free carriers. The record is for this charge alone, which needn't be the stable one. The fault is polar: in r²SCAN an electron's potential energy steps by −0.003 eV across it, as the height rises towards the cation face. So a negative guest lies 0.003 eV higher anywhere below the fault, until free carriers screen the step. Its energies are shifted to count from the crystal on the other side, with the repeated cell's own field taken out. Every method takes r²SCAN's step, so they agree more than they otherwise would. ", "method": "r²SCAN in VASP 6.6.1, with plane waves and PAW, in a fixed periodic cell of 192 sites, in which the faults lie 25 Å apart and the guest 13.4 Å from its images. The learned potential PET-MAD, which knows no charge, relaxed 24 starts, with the guest or its neighbours pushed off each site. r²SCAN relaxed every atom, from each ideal site, shaken and without symmetry. It took the PAW files P, Ga and Si, and our own optimiser moved the atoms. Any Bader charges are critic2's, on VASP's grid, and any moments are within the PAW spheres. The plane waves had a cutoff of 350 eV, with Gaussian smearing of 0.01 eV, and energies are taken to zero width. The k-mesh was 2×2×1, shifted off Γ. Each final structure was run with and without spin, unless it had closed shells and a gap of over 0.4 eV, and the lower state kept. HSE06 and PBEsol repeated the main sites as single points on r²SCAN's structures, at 350 and 350 eV. The structures were scaled by 1.001 for PBEsol, which brings the pure host to that functional's own volume. HSE06 began from r²SCAN's spin, at the one k-point (¼, ¼, ¼) and with a coarser grid for the orbitals, and its energies add r²SCAN's change from those to its own mesh and grid. There is no spin–orbit coupling, and no vibration or temperature. Neighbours are listed out to 2.89 Å, or to 1.22 times the nearest one's distance if that is more. The clean fault's and the perfect crystal's values are from smaller cells, with their own meshes and cutoffs. VASP's warning BRMIX is harmless where it comes from starting a charged cell with neutral atoms' densities.", "known_errors": "No segregation energy has been checked against a measurement. Wider or longer cells moved ten guests' energies by 0.003 eV (3%) on average, and at most by 0.019. A search with about three times the starts, and harder shakes, changed one of 32 cases drawn at random by over 0.01 eV: an interstitial H, by 0.08. None of those guests had a lone pair. Any checks and tests that are quoted were made in another program, our DFT code, on like cells. On 33 cases in semiconductors, the two programs' segregation energies differed on average by 0.005 eV (2%) in r²SCAN and 0.004 (2%) in HSE06, and at most by 0.04 of 1.5 eV.", "segregation_energy_on_the_site_nearest_the_fault's_middle_eV": {"r2SCAN": 0.005, "HSE06": 0.003, "PBEsol": 0.006}, "agreement": "Every method is within 0.01 of zero.", "lowest_site_near_the_fault": {"height_ang": 5.93, "segregation_energy_eV": {"r2SCAN": -0.002, "HSE06": 0.001, "PBEsol": -0.002}}, "sites": [{"height_ang": -0.4, "segregation_energy_eV": {"r2SCAN": 0.005, "HSE06": 0.003, "PBEsol": 0.006}, "r2SCAN": {"without_the_guest": {"stacking": "hexagonal", "neighbours_ang": "3 Ga at 2.369, 1 Ga at 2.377"}, "neighbours_ang": "3 Ga at 2.354, 1 Ga at 2.363", "move_off_the_site_ang": 0.0, "bader_charge_e": -0.1, "gap_on_a_mesh_that_misses_the_band_edges_eV": 1.85}}, {"height_ang": 2.78, "segregation_energy_eV": {"r2SCAN": 0.001, "HSE06": 0.002, "PBEsol": 0.001}, "r2SCAN": {"without_the_guest": {"stacking": "hexagonal", "neighbours_ang": "3 Ga at 2.368, 1 Ga at 2.377"}, "neighbours_ang": "3 Ga at 2.351, 1 Ga at 2.363", "move_off_the_site_ang": 0.0, "bader_charge_e": -0.1, "gap_on_a_mesh_that_misses_the_band_edges_eV": 1.86}}, {"height_ang": -3.57, "segregation_energy_eV": {"r2SCAN": 0.004}, "r2SCAN": {"without_the_guest": {"stacking": "cubic", "neighbours_ang": "4 Ga at 2.368"}, "neighbours_ang": "4 Ga at 2.352", "move_off_the_site_ang": 0.0, "bader_charge_e": -0.1, "gap_on_a_mesh_that_misses_the_band_edges_eV": 1.85}}, {"height_ang": 5.93, "segregation_energy_eV": {"r2SCAN": -0.002, "HSE06": 0.001, "PBEsol": -0.002}, "r2SCAN": {"without_the_guest": {"stacking": "cubic", "neighbours_ang": "4 Ga at 2.367"}, "neighbours_ang": "4 Ga at 2.350", "move_off_the_site_ang": 0.0, "bader_charge_e": -0.1, "gap_on_a_mesh_that_misses_the_band_edges_eV": 1.87}}, {"height_ang": -9.88, "segregation_energy_eV": {"r2SCAN": 0.003}, "r2SCAN": {"without_the_guest": {"stacking": "cubic", "neighbours_ang": "4 Ga at 2.367"}, "neighbours_ang": "4 Ga at 2.351", "move_off_the_site_ang": 0.0, "bader_charge_e": -0.1, "gap_on_a_mesh_that_misses_the_band_edges_eV": 1.84}}, {"height_ang": 12.24, "role": "the reference", "stands_at_eV": 0.0, "r2SCAN": {"without_the_guest": {"stacking": "cubic", "neighbours_ang": "4 Ga at 2.367"}, "neighbours_ang": "4 Ga at 2.350", "move_off_the_site_ang": 0.0, "bader_charge_e": -0.1, "gap_on_a_mesh_that_misses_the_band_edges_eV": 1.84}}], "clean_fault_r2SCAN": {"energy_mJ_per_m2": 45.1, "expansion_along_the_normal_ang": 0.031, "volume_for_each_site_ang3": 20.44}, "perfect_crystal_r2SCAN": {"space_group": "F-43m (216)", "unstrained_cell_to_which_the_indices_refer": {"a_ang": 5.466, "b_ang": 5.466, "c_ang": 5.466, "alpha": 90.0, "beta": 90.0, "gamma": 90.0}, "bulk_modulus_at_fixed_shape_and_sites_GPa": 91, "unstrained_gap_on_its_own_denser_mesh_eV": 1.9}, "structures_r2SCAN": {"about": "The atoms are those nearest the guest, in Å from it, with z along the fault's normal.", "cell_ang": [[11.596, -6.695, 0.0], [0.0, 13.39, 0.0], [0.0, 0.0, 25.28]], "at_a_height_of_-0.4_ang": ["Si 0.000 0.000 0.000", "Ga 1.920 1.108 0.792", "Ga 0.000 -2.217 0.792", "Ga -1.920 1.108 0.792", "Ga 0.000 0.000 -2.363", "P 1.930 -3.369 0.009", "P -1.953 3.355 0.009", "P 1.953 3.356 0.008", "P 3.882 0.013 0.009", "P -1.930 -3.369 0.009", "P -3.883 0.013 0.009", "P 1.933 1.116 -3.194", "P -0.001 -2.232 -3.194", "P -1.934 1.116 -3.194", "P -1.945 1.123 3.185", "P 1.946 1.124 3.185", "P 0.000 -2.247 3.185", "Ga 0.001 0.000 3.943"], "at_the_reference": ["Si 0.000 0.000 0.000", "Ga -1.920 -1.108 0.780", "Ga 0.000 2.217 0.780", "Ga 1.920 -1.108 0.780", "Ga 0.001 0.000 -2.351", "P 1.950 -3.356 0.006", "P -1.932 3.367 0.006", "P -1.951 -1.125 3.162", "P 1.932 3.367 0.006", "P 1.950 -1.125 3.163", "P 3.882 -0.010 0.006", "P -1.949 -3.357 0.006", "P -3.882 -0.010 0.006", "P 0.000 2.252 3.163", "P -1.933 1.116 -3.178", "P 1.934 1.116 -3.178", "P 0.000 -2.233 -3.178"]}, "run_times": ["r²SCAN relaxation of the perfect crystal, in VASP (2 atoms): 101 s on 16 vCPUs (AMD EPYC).", "r²SCAN relaxation of a fault, with single points of it and of the perfect crystal, in VASP, 2 runs (16 to 28 atoms): 379 to 705 s each on 32 vCPUs (AMD EPYC).", "a search of a guest's sites and forms on the learned potential PET-MAD (192 atoms): 86 s on 16 vCPUs (AMD EPYC).", "r²SCAN runs of the wide cell without a guest, in VASP, 2 runs (192 atoms): 484 to 2,044 s each on 32 vCPUs (AMD EPYC).", "r²SCAN relaxation and single point of a guest at one site, in VASP, 6 runs (192 atoms): 1,266 to 1,727 s each on 32 vCPUs (AMD EPYC, Intel Xeon).", "HSE06 single points on r²SCAN's structures, in VASP, 4 runs (192 atoms): 1,624 to 1,942 s each on 32 vCPUs (AMD EPYC, Intel Xeon).", "PBEsol search for the perfect crystal's volume, in VASP (2 atoms): 11 s on 16 vCPUs (AMD EPYC).", "PBEsol single points on r²SCAN's structures, in VASP, 4 runs (192 atoms): 212 to 385 s each on 32 vCPUs (AMD EPYC, Intel Xeon)."]}